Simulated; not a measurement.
{"formula": "YPu4O10", "space_group": "I4/m", "property": "plasma frequency and Fermi velocity", "method": {"name": "r²SCAN+U (U = 1 eV on Pu)", "program": "The DFT code and BoltzTraP2 26.3.1", "known_error": "In our tests on 28 metals, its plasma frequencies missed the measured ones by 13% in the median and were mostly too high, most of all in the magnets Fe and FeSn, at 1.7 and 2.6 times the measured."}, "notes": ["BoltzTraP2 interpolated the bands from 395 irreducible k-points. The sums over the Fermi surface are at 300 K, without spin–orbit coupling. The plasma frequency is Drude's, unscreened. All electrons are taken to have one mean free path λ, which isn't calculated. Correlations that make electrons heavier are left out.", "In reality an actinide's 5f bands are much changed by spin–orbit coupling and by correlation, which are left out, so these figures are only a rough guide wherever those bands reach the Fermi level.", "These figures depend on the U, and this method can leave a real Mott insulator metallic.", "These are the figures of the magnetic order that is given, and can change much with that order.", "The remaining notes are on the crystal's structure and ground state.", "r²SCAN+U can choose the wrong magnetic order, or give one to a crystal that really has none."], "caution": "The crystal's structure or ground state is in some doubt; see the notes after the results.", "structure": {"cell": {"a": 8.475, "c": 5.405}, "sites": [["Y", "2a", 0, 0, 0], ["Pu", "8h", 0.2002, 0.3988, 0], ["O", "4d", 0, 0.5, 0.25], ["O", "16i", 0.0997, 0.2042, 0.2527]], "relaxed_in": "r²SCAN+U (U = 1 eV on Pu)", "starting_structure": "a guess, made by putting other elements into another crystal's structure, and relaxing or resizing it with learned potentials"}, "values": {"plasma_frequency_eV": 1.22, "rms_fermi_velocity_1e5_m_per_s": 1.59, "resistivity_times_mean_free_path_1e-16_ohm_m2": 60.0, "lowest_plasma_frequency_eV": 0.9, "highest_plasma_frequency_eV": 1.69, "resistivity_times_mean_free_path_along_best_axis_1e-16_ohm_m2": 33.5, "resistivity_times_mean_free_path_along_worst_axis_1e-16_ohm_m2": 99.5, "spin_polarisation_of_current_percent": 100}, "ground_state": {"method": "r²SCAN+U", "program": "dft", "energy_above_hull_meV_per_atom": 9, "magnetic_order": "ferromagnetic"}, "notes_on_the_results": {"notes": ["The plasma frequency is 0.90 eV in the ab plane and 1.69 along c, with a root mean square of 1.22.", "The resistivity times λ is 99.5 × 10⁻¹⁶ Ω m² in the ab plane and 33.5 along c, with a harmonic mean of 60.0.", "The mean plasma frequency is 1.22 eV for the majority spin and 0.00 eV for the minority spin, which add in squares. In these sums the two spins have 0.29 and 0.00 states per eV and atom. With one relaxation time, the current's spin polarisation is 100%, in favour of the majority spin.", "The remaining notes are on the crystal's structure and ground state.", "The ground state's moments on plutonium are the spins alone, without the orbital moments that spin–orbit coupling brings. The real moments on plutonium, and their order, may be quite different, or they may vanish.", "The ground state's Fermi level lies about 0.7 eV below a gap of about 0.3 eV, with 1 hole between them for every 15 atoms.", "The crystal comes out as a metal with its U, which suits insulators: a U favours moments, and an order of charges or orbitals that would open a gap can be missed."]}, "run_times": {"this_property": ["r²SCAN+U single point with band energies, 5 runs (15 atoms, 500 k-points, spin-polarised): from 30 s (bands at 60 k-points) to 2.7 min (bands at 320 k-points) on 16 vCPUs, summing to 8.1 min.", "BoltzTraP2, band interpolation and Boltzmann transport, 3 runs (15 atoms, 4 bands): from 2 s (60 irreducible k-points) to 4 s (168 irreducible k-points) on 4 vCPUs (AMD EPYC), summing to 9 s.", "Together these used 2.2 vCPU-hours."]}}